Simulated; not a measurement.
{"subject": "Diffusion of O along the coincidence interface of Ir(111) with β-Si3N4(0001)", "series": ["Solutes and the host's own atoms diffusing along the coincidence interface of Ir(111) with β-Si3N4(0001), in which the moving element changes", "Diffusion of O along interfaces of Ir (fcc), in which the liner or cap changes"], "method": "Plane-wave PAW r²SCAN, at a cutoff of 570 eV, with no spin–orbit coupling, zero-point energy, tunnelling or entropy. The periodic cell has 293 sites and one defect, 13.6 Å from its images. Its size is fixed, as are the atoms at its second interface, 10.9 Å away through the Ir and 12.0 Å on the other side. The perfect crystal's cell has 108 sites, and meshes that are about as dense. A learned potential proposed the defect's forms and the hops between them, some of several atoms at once, from 4.4 Å into the Ir, where heights are negative, to 1.0 Å beyond the interface. The guest wasn't tried on the sites of the Si3N4 or inside that, where it may lie lower. An optimiser of ours then relaxed on r²SCAN's forces the forms that might be lowest, and the forms and saddles of the lowest routes, aiming at 0.03 eV/Å, on 2 k-points and with a Gaussian smearing of 0.25 eV. Those runs had no spin. For some lesser hop it found only a path that stays under the route's top, and no saddle. Hops in which atoms pass from site to site in a ring round the cell were left out. Each relaxed hop was traced from end to end, in steps that move no atom by more than about 1 Å, so a short one may have no points but its ends and its top. No frequencies were calculated. Each energy is a single point on 16 k-points, with a search for lower electronic states, extrapolated from a smearing of 0.15 eV. There the program solves a few k-points and interpolates to the rest, and the search's trials take a coarser mesh. The other methods are such single points on r²SCAN's deciding structures, on 16 k-points, scaled to their own volume of Ir: PBEsol (510 eV, lengths × 0.9959) and RPBE (510 eV, lengths × 1.011). Lengths, charges and moments are r²SCAN's. A route is a chain of hops that carries O on without end, at least partly along the named direction, and its migration barrier is its highest point over that defect's lowest form. Each activation energy counts from the lowest state in its own cell, so where the interface binds the mover it can have a higher one than the crystal and still carry more. An activation energy adds the cost of forming that defect from the lowest state of O in the same cell, with the host's atoms taken from or given to the perfect crystal. O was made to travel only as an interstitial.", "known_errors": "In random cases without a gap, a second search, twice as hard and on another potential, changed the easiest direction's value by 0.03 eV on average (2% of the mean value), and by over 0.1 eV in 4 of 32, and the other direction's by 0.02 eV on average (1% of the mean value), and by over 0.1 eV in 3 of 32. In tests, mostly of metals' grain boundaries, a new search in a cell of about twice the area changed the easiest direction's value by 0.15 eV on average (8% of the mean value), and by over 0.1 eV in 7 of 12, and the other direction's by 0.13 eV on average (6% of the mean value), and by over 0.1 eV in 3 of 11. One ordered boundary or interface at 0 K isn't a real one, which is more disordered and has many routes.", "lab_check": "This sort missed its lab check, of activation energies along wires' interfaces. Differences between liners or caps were off by 0.39 eV, or 128% of their measured size. Real liners and caps are often amorphous, and ours are crystals.", "clean_interface": {"method": "r²SCAN", "surface_cells_of_wire_and_partner": [25, 3], "angle_between_their_shortest_lattice_vectors_deg": 30.0, "wire_strain_percent": 0, "partner_principal_strains_percent": [3.2, 3.2], "wire_thickness_A": 10.9, "partner_thickness_A": 12.0, "wire_atoms_in_a_full_layer": 25, "wire_atoms_added_at_the_interface": 0, "wires_outer_layers": [{"atoms": 25, "spacing_from_the_partners_first_layer_A": 2.03}], "pairs_across_the_interface": {"Ir-N": {"shortest_A": 2.04, "within_2.54_A": {"pairs_per_nm2": 9.4, "mean_A": 2.15}}, "Ir-Si": {"shortest_A": 2.26, "within_3.02_A": {"pairs_per_nm2": 13.7, "mean_A": 2.55}}}, "work_of_parting_one_layer_within_the_wire_J_m2": 4.24, "found_by": "learned potentials' searches over translations and the number of the wire's atoms, with the lowest forms relaxed in r²SCAN. The orientation and termination were chosen, and the interface was kept sharp."}, "doubts": ["Some of these results are doubtful; see the notes after them."], "in_the_perfect_crystal": [{"defect": "O on a site", "searched": {"PET-MAD": {"starts": 5, "forms": 1}, "r²SCAN": {"forms": 1}}, "forms": [{"form": "A", "O": {"neighbours_A": {"Ir": [1.98, 1.98, 1.98]}, "next_atom_beyond_those_A": 2.99, "Voronoi_volume_A3": 13.6, "from_the_nearest_Ir_site_A": 1.2, "Bader_charge_e": -0.85}, "over_the_lowest_form_eV": {"r²SCAN": 0.0}}], "lowest_form_over_the_lowest_state_of_O_here_eV": {"r²SCAN": 0.0, "PBEsol": 0.0, "RPBE": 0.0}}, {"defect": "O as an interstitial", "searched": {"PET-MAD": {"starts": 23, "forms": 2, "paths": 8}, "r²SCAN": {"forms": 2, "paths": 2}}, "forms": [{"form": "A", "O": {"neighbours_A": {"Ir": [1.94, 1.94, 1.94, 1.94]}, "next_atom_beyond_those_A": 3.19, "Voronoi_volume_A3": 10.7, "Bader_charge_e": -0.95}, "over_the_lowest_form_eV": {"r²SCAN": 0.0}}, {"form": "B", "O": {"neighbours_A": {"Ir": [1.91, 1.92, 2.1, 2.11, 2.46, 2.48]}, "next_atom_beyond_those_A": 2.92, "Voronoi_volume_A3": 9.6, "Bader_charge_e": -0.93}, "over_the_lowest_form_eV": {"r²SCAN": 2.51}}], "lowest_form_over_the_lowest_state_of_O_here_eV": {"r²SCAN": 0.3, "PBEsol": 0.3, "RPBE": 0.42}, "main_hops": [{"hop": 1, "between_forms": ["A", "B"], "atoms_that_move_A": [["O", 1.28]], "O_at_the_top": {"neighbours_A": {"Ir": [1.91, 1.91, 1.91]}, "next_atom_beyond_those_A": 2.51, "Voronoi_volume_A3": 9.9, "Bader_charge_e": -0.94}, "top_over_its_two_ends_eV": {"r²SCAN": [2.56, 0.05]}, "top_over_the_lowest_form_eV": {"r²SCAN": 2.56}}], "lowest_route_in_any_direction": {"hops_in_a_repeat": 2, "repeat_A": 2.72, "highest_hop": 1, "migration_barrier_eV": {"r²SCAN": 2.56, "PBEsol": 2.35, "RPBE": 2.21}}}], "at_the_interface": [{"defect": "O on a site", "searched": {"PET-MAD": {"starts": 66, "forms": 50}, "r²SCAN": {"forms": 1}}, "forms": [{"form": "A", "O": {"height_A": -0.34, "neighbours_A": {"Si": [1.63]}, "next_atom_beyond_those_A": 2.0, "Voronoi_volume_A3": 13.4, "from_the_nearest_Ir_site_A": 1.46, "Bader_charge_e": -1.34}, "over_the_lowest_form_eV": {"r²SCAN": 0.0}}], "lowest_form_over_the_lowest_state_of_O_here_eV": {"r²SCAN": 0.0, "PBEsol": 0.0, "RPBE": 0.0}}, {"defect": "O as an interstitial", "searched": {"PET-MAD": {"starts": 224, "paths": 549}, "r²SCAN": {"paths": 27, "further_tops_looked_at": 8}}, "main_hops": [{"hop": 1, "between_forms": ["F", "C"], "atoms_that_move_A": [["O", 1.44]], "O_at_the_top": {"height_A": 0.45, "neighbours_A": {"Ir": [1.95, 2.05], "Si": [2.08]}, "next_atom_beyond_those_A": 2.36, "Voronoi_volume_A3": 10.7, "Bader_charge_e": -1.0}, "top_over_its_two_ends_eV": {"r²SCAN": [0.95, 1.16]}, "top_over_the_lowest_form_eV": {"r²SCAN": 2.46}}, {"hop": 2, "between_forms": ["C", "D"], "atoms_that_move_A": [["O", 2.24]], "O_at_the_top": {"height_A": 0.67, "neighbours_A": {"Si": [1.74]}, "next_atom_beyond_those_A": 2.1, "Voronoi_volume_A3": 12.0, "Bader_charge_e": -1.25}, "top_over_its_two_ends_eV": {"r²SCAN": [1.16, 1.07]}, "top_over_the_lowest_form_eV": {"r²SCAN": 2.46}}, {"hop": 3, "between_forms": ["G", "E"], "atoms_that_move_A": [["O", 2.69]], "O_at_the_top": {"height_A": 0.62, "neighbours_A": {"Si": [1.77], "Ir": [1.91]}, "next_atom_beyond_those_A": 2.23, "Voronoi_volume_A3": 12.2, "Bader_charge_e": -1.09}, "top_over_its_two_ends_eV": {"r²SCAN": [0.92, 1.05]}, "top_over_the_lowest_form_eV": {"r²SCAN": 2.47}}, {"hop": 4, "between_forms": ["H", "I"], "atoms_that_move_A": [["O", 0.87], ["N", 0.81]], "O_at_the_top": {"height_A": 1.26, "neighbours_A": {"N": [1.44]}, "next_atom_beyond_those_A": 1.83, "Voronoi_volume_A3": 11.3, "Bader_charge_e": -0.95}, "top_over_its_two_ends_eV": {"r²SCAN": [0.82, 0.56]}, "top_over_the_lowest_form_eV": {"r²SCAN": 2.59}}], "lowest_route_along_[-101]": {"hops_in_a_repeat": 11, "repeat_A": {"[-101]": 6.8, "[1-21]": 11.77}, "highest_hop": 4, "migration_barrier_eV": {"r²SCAN": 2.59, "PBEsol": 2.29, "RPBE": 2.3}}, "lowest_route_along_[1-21]": {"hops_in_a_repeat": 11, "repeat_A": {"[-101]": 6.8, "[1-21]": 11.77}, "highest_hop": 4, "migration_barrier_eV": {"r²SCAN": 2.59, "PBEsol": 2.29, "RPBE": 2.3}}}], "result": {"in the perfect crystal": {"carried_in_r²SCAN_by": "O as an interstitial", "activation_energy_eV": {"r²SCAN": 2.86, "PBEsol": 2.65, "RPBE": 2.63}}, "along [-101]": {"carried_in_r²SCAN_by": "O as an interstitial", "activation_energy_eV": {"r²SCAN": 2.87, "PBEsol": 2.31, "RPBE": 2.44}}, "along [1-21]": {"carried_in_r²SCAN_by": "O as an interstitial", "activation_energy_eV": {"r²SCAN": 2.87, "PBEsol": 2.31, "RPBE": 2.44}}, "segregation_energy_eV_negative_if_bound": {"r²SCAN": -3.92, "PBEsol": -3.86, "RPBE": -3.6}, "easiest_top_over_the_lowest_state_in_the_perfect_crystal_eV": {"r²SCAN": -1.05, "PBEsol": -1.54, "RPBE": -1.16}, "easiest_direction_less_the_perfect_crystal_eV": {"r²SCAN": 0.0, "PBEsol": -0.34, "RPBE": -0.19}, "agreement": "In PBEsol and RPBE the activation energy is lower along the interface. In r²SCAN the difference is within 0.05 eV of zero. They span 0.34 eV, or 100% of the largest.", "with_the_segregation_energy_counted": {"about": "That difference plus the segregation energy is the change in the activation energy of the flux of O, while it's dilute and in equilibrium with the perfect crystal. A strongly bound one soon fills its sites, and then gains less.", "easiest_direction_less_the_perfect_crystal_eV": {"r²SCAN": -3.92, "PBEsol": -4.19, "RPBE": -3.79}, "agreement": "The methods agree on the sign. In r²SCAN, PBEsol and RPBE that flux has a lower activation energy along the interface. They span 0.40 eV, or 10% of the largest."}, "log10_rates": {"about": "The common logarithm of (kT/h) exp(−E/kT), per second, with that activation energy as E. The prefactor is assumed, and entropies and correlation are left out, so it may be off by a few powers of ten.", "at_100_C": {"easiest direction": {"r²SCAN": -25.9, "PBEsol": -18.3, "RPBE": -20.1, "spread": 7.6}, "perfect crystal": {"r²SCAN": -25.7, "PBEsol": -22.9, "RPBE": -22.6, "spread": 3.1}}, "at_400_C": {"easiest direction": {"r²SCAN": -8.3, "PBEsol": -4.1, "RPBE": -5.1, "spread": 4.2}, "perfect crystal": {"r²SCAN": -8.3, "PBEsol": -6.7, "RPBE": -6.5, "spread": 1.8}}}}, "structures": {"of": "O as an interstitial, at the interface, relaxed in r²SCAN", "cell_A": [[13.5935, 0.0, 0.0], [-6.7967, 11.7723, 0.0], [-0.6622, -0.2067, 22.9038]], "interface_at_z_A": 11.45, "symbols": "Ir Ir Ir Ir Ir Ir Ir Ir Ir Ir Ir Ir Ir Ir Ir Ir Ir Ir Ir Ir Ir Ir Ir Ir Ir Si Si Si N N N N Si Si Si N N N N Si Si Si N N N N Si Si Si N N N N Si Si Si N N N N Si Si Si N N N N Ir Ir Ir Ir Ir Ir Ir Ir Ir Ir Ir Ir Ir Ir Ir Ir Ir Ir Ir Ir Ir Ir Ir Ir Ir Ir Ir Ir Ir Ir Ir Ir Ir Ir Ir Ir Ir Ir Ir Ir Ir Ir Ir Ir Ir Ir Ir Ir Ir Ir Ir Ir Ir Ir Ir Ir Ir Ir Ir Ir Ir Ir Ir Ir Ir Ir Ir Ir Ir Ir Ir Ir Ir Ir Ir Ir Ir Ir Ir Ir Ir Ir Ir Ir Ir Ir Ir Ir Ir Ir Ir Ir Ir Ir Ir Ir Ir Ir Ir Ir Si Si Si N N N N Si Si Si N N N N Si Si Si N N N N Si Si Si N N N N Si Si Si N N N N Si Si Si N N N N Si Si Si N N N N Si Si Si N N N N Si Si Si N N N N Si Si Si N N N N Si Si Si N N N N Si Si Si N N N N Si Si Si N N N N Si Si Si N N N N Si Si Si N N N N Si Si Si N N N N Si Si Si N N N N Si Si Si N N N N O", "lowest_form_A": [[-5.7, 11.15, 1.58], [-0.18, 1.79, 1.44], [-1.62, 4.13, 1.64], [-2.97, 6.34, 1.38], [-4.31, 8.73, 1.58], [-3.0, 11.2, 1.44], [2.47, 1.74, 1.69], [0.95, 4.2, 1.37], [-0.32, 6.56, 1.46], [-1.6, 8.89, 1.68], [-0.25, 11.19, 1.43], [5.17, 1.8, 1.44], [3.69, 4.16, 1.59], [2.48, 6.6, 1.52], [1.13, 8.88, 1.57], [2.54, 11.29, 1.57], [7.84, 1.79, 1.68], [6.49, 4.16, 1.58], [5.15, 6.51, 1.66], [3.84, 8.86, 1.64], [5.26, 11.12, 1.53], [10.74, 1.87, 1.39], [9.22, 4.05, 1.47], [7.77, 6.46, 1.53], [6.52, 8.82, 1.66], [5.61, 6.45, 21.14], [5.18, 9.52, 21.12], [2.74, 7.61, 21.11], [4.51, 7.86, 21.19], [11.26, 1.14, 21.0], [6.98, 1.46, 20.96], [1.95, 9.21, 21.02], [-1.27, 10.36, 20.98], [5.24, 1.58, 21.0], [2.8, -0.15, 21.0], [4.52, 0.0, 20.96], [4.64, 4.96, 21.06], [0.15, 5.29, 21.01], [2.03, 1.41, 20.97], [-1.24, 2.53, 21.11], [-1.59, 5.54, 21.11], [9.57, 3.73, 21.11], [-2.28, 3.93, 21.22], [-2.25, 8.92, 20.96], [6.96, 9.41, 21.05], [8.92, 5.37, 21.01], [7.89, 1.44, 22.43], [1.34, 10.04, 22.41], [10.64, 0.28, 22.38], [8.87, -0.08, 22.37], [2.16, 6.59, 22.36], [6.79, 6.45, 22.38], [4.59, 10.53, 22.36], [1.22, 5.18, 22.38], [1.6, 2.21, 22.44], [4.23, 4.0, 22.45], [2.43, 3.82, 22.38], [-4.42, 10.78, 22.41], [-0.33, 10.41, 22.4], [4.72, 2.36, 22.41], [-5.6, 9.54, 22.44], [8.48, 6.34, 22.39], [-2.73, 8.15, 22.43], [-4.55, 8.06, 22.38], [9.01, 2.8, 22.5], [-0.15, 2.51, 22.5], [-2.12, 6.49, 22.5], [-4.33, 10.4, 3.75], [1.07, 1.0, 3.8], [-0.27, 3.36, 3.78], [-1.62, 5.72, 3.8], [-2.97, 8.05, 3.82], [-1.62, 10.47, 3.75], [3.86, 0.98, 3.74], [2.42, 3.35, 3.82], [1.07, 5.7, 3.64], [-0.26, 8.06, 3.79], [1.1, 10.45, 3.75], [6.5, 0.98, 3.75], [5.15, 3.35, 3.75], [3.77, 5.72, 3.78], [2.43, 8.09, 3.77], [3.84, 10.46, 3.77], [9.26, 1.03, 3.82], [7.9, 3.37, 3.79], [6.53, 5.69, 3.78], [5.17, 8.07, 3.82], [6.55, 10.43, 3.8], [11.98, 1.03, 3.64], [10.62, 3.37, 3.81], [9.27, 5.7, 3.65], [7.91, 8.04, 3.77], [-3.0, 9.64, 5.97], [2.43, 0.23, 5.98], [1.06, 2.58, 5.98], [-0.25, 4.93, 5.96], [-1.62, 7.3, 6.0], [-0.27, 9.65, 5.99], [5.17, 0.23, 6.0], [3.8, 2.57, 5.96], [2.44, 4.95, 5.96], [1.12, 7.29, 5.99], [2.45, 9.66, 5.97], [7.88, 0.23, 5.98], [6.54, 2.58, 5.97], [5.15, 4.92, 5.96], [3.8, 7.29, 6.0], [5.18, 9.64, 6.03], [10.62, 0.22, 5.99], [9.26, 2.6, 6.0], [7.89, 4.95, 5.98], [6.53, 7.28, 6.01], [-5.7, 9.64, 5.98], [-0.29, 0.22, 6.01], [-1.64, 2.56, 5.97], [-2.99, 4.95, 5.99], [-4.36, 7.28, 5.96], [-1.63, 8.9, 8.25], [-3.0, 11.21, 8.13], [2.42, 1.8, 8.18], [1.08, 4.17, 8.17], [-0.26, 6.52, 8.16], [1.09, 8.86, 8.16], [-0.25, 11.24, 8.25], [5.19, 1.81, 8.16], [3.8, 4.15, 8.16], [2.42, 6.5, 8.33], [3.78, 8.85, 8.19], [2.46, 11.22, 8.16], [7.9, 1.81, 8.19], [6.54, 4.15, 8.17], [5.16, 6.47, 8.18], [6.52, 8.85, 8.22], [5.16, 11.18, 8.32], [10.64, 1.81, 8.22], [9.26, 4.18, 8.22], [7.9, 6.54, 8.26], [-4.35, 8.84, 8.23], [-5.74, 11.23, 8.21], [-0.28, 1.78, 8.26], [-1.61, 4.17, 8.15], [-3.05, 6.56, 8.21], [-0.22, 8.04, 10.32], [-1.59, 10.61, 10.52], [3.81, 1.03, 10.26], [2.44, 3.35, 10.31], [0.98, 5.63, 10.56], [2.4, 8.01, 10.6], [1.17, 10.41, 10.38], [6.75, 1.01, 10.44], [5.23, 3.3, 10.41], [3.82, 5.56, 10.46], [5.1, 8.0, 10.33], [3.8, 10.36, 10.68], [9.3, 1.02, 10.33], [7.94, 3.38, 10.42], [6.54, 5.69, 10.38], [7.85, 8.13, 10.51], [6.56, 10.44, 10.5], [11.9, 0.95, 10.48], [10.68, 3.44, 10.42], [9.21, 5.82, 10.52], [-2.98, 8.19, 10.55], [-4.36, 10.47, 10.32], [1.15, 1.06, 10.51], [-0.23, 3.28, 10.43], [-1.67, 5.83, 10.25], [5.79, 6.28, 12.46], [5.26, 9.5, 12.44], [3.23, 6.88, 12.5], [4.79, 7.8, 12.47], [11.58, 1.08, 12.51], [6.86, 1.32, 12.51], [2.23, 9.66, 11.96], [-0.9, 9.4, 12.44], [5.24, 1.82, 12.37], [-4.14, 11.5, 12.41], [4.34, 0.25, 12.12], [4.26, 5.38, 12.63], [0.16, 5.3, 12.5], [1.72, 1.18, 12.51], [-1.17, 2.56, 12.5], [-1.56, 5.5, 12.5], [9.39, 3.74, 12.46], [-2.39, 3.85, 12.5], [-2.5, 8.77, 12.49], [7.03, 9.3, 12.35], [8.99, 5.39, 12.53], [7.98, 1.38, 13.78], [1.62, 10.17, 13.68], [10.88, 0.19, 13.79], [9.1, 0.02, 13.71], [2.25, 6.71, 13.9], [6.62, 6.26, 13.95], [4.78, 10.33, 13.88], [1.17, 5.3, 13.86], [1.48, 2.26, 13.82], [3.92, 4.15, 13.87], [2.22, 3.87, 13.76], [-4.52, 10.65, 13.88], [-0.17, 10.21, 13.79], [4.72, 2.59, 13.85], [-5.58, 9.27, 13.81], [8.36, 6.2, 13.89], [-2.89, 7.94, 13.89], [-4.62, 7.81, 13.87], [8.97, 2.84, 13.88], [-0.22, 2.58, 13.95], [-2.11, 6.36, 13.92], [5.56, 6.37, 15.33], [5.25, 9.45, 15.3], [2.76, 7.65, 15.27], [4.53, 7.82, 15.25], [11.34, 1.02, 15.28], [7.01, 1.42, 15.26], [2.07, 9.28, 15.17], [-1.22, 10.3, 15.2], [5.25, 1.63, 15.24], [-4.03, 11.57, 15.27], [4.54, -0.0, 15.16], [4.49, 4.96, 15.32], [0.2, 5.36, 15.32], [2.02, 1.41, 15.28], [-1.25, 2.48, 15.33], [-1.57, 5.51, 15.34], [9.53, 3.71, 15.31], [-2.3, 3.89, 15.31], [-2.28, 8.86, 15.27], [7.01, 9.29, 15.27], [8.83, 5.33, 15.34], [8.0, 1.42, 16.7], [1.54, 10.13, 16.64], [10.82, 0.17, 16.7], [9.05, -0.02, 16.68], [2.23, 6.82, 16.73], [6.56, 6.38, 16.76], [4.75, 10.32, 16.73], [1.21, 5.36, 16.73], [1.53, 2.29, 16.71], [4.01, 4.1, 16.74], [2.25, 3.92, 16.72], [-4.55, 10.72, 16.71], [-0.23, 10.3, 16.65], [4.76, 2.48, 16.7], [-5.58, 9.27, 16.72], [8.33, 6.21, 16.74], [-2.77, 8.02, 16.72], [-4.54, 7.84, 16.74], [9.04, 2.86, 16.75], [-0.24, 2.46, 16.76], [-2.05, 6.4, 16.76], [5.56, 6.41, 18.2], [5.23, 9.47, 18.19], [2.75, 7.66, 18.17], [4.52, 7.84, 18.2], [11.33, 1.03, 18.15], [7.01, 1.44, 18.14], [2.01, 9.28, 18.11], [-1.22, 10.33, 18.11], [5.24, 1.62, 18.14], [-4.04, 11.58, 18.14], [4.52, -0.01, 18.1], [4.53, 4.96, 18.18], [0.21, 5.38, 18.17], [2.01, 1.43, 18.15], [-1.24, 2.48, 18.2], [-1.56, 5.54, 18.2], [9.55, 3.73, 18.19], [-2.28, 3.92, 18.22], [-2.26, 8.88, 18.14], [7.0, 9.3, 18.16], [8.81, 5.34, 18.18], [8.01, 1.44, 19.57], [1.52, 10.14, 19.57], [10.82, 0.19, 19.59], [9.05, -0.01, 19.61], [2.25, 6.8, 19.61], [6.56, 6.42, 19.63], [4.73, 10.34, 19.61], [1.2, 5.37, 19.6], [1.52, 2.31, 19.58], [4.04, 4.11, 19.62], [2.26, 3.94, 19.64], [-4.55, 10.73, 19.58], [-0.24, 10.33, 19.55], [4.75, 2.49, 19.58], [-5.6, 9.31, 19.61], [8.32, 6.22, 19.6], [-2.78, 8.03, 19.58], [-4.56, 7.85, 19.64], [9.04, 2.89, 19.64], [-0.25, 2.47, 19.64], [-2.04, 6.41, 19.64], [0.02, 8.07, 12.31]], "top_of_the_easiest_route_A": [[-5.7, 11.15, 1.58], [-0.18, 1.79, 1.44], [-1.62, 4.13, 1.64], [-2.97, 6.34, 1.38], [-4.31, 8.73, 1.58], [-3.0, 11.2, 1.44], [2.47, 1.74, 1.69], [0.95, 4.2, 1.37], [-0.32, 6.56, 1.46], [-1.6, 8.89, 1.68], [-0.25, 11.19, 1.43], [5.17, 1.8, 1.44], [3.69, 4.16, 1.59], [2.48, 6.6, 1.52], [1.13, 8.88, 1.57], [2.54, 11.29, 1.57], [7.84, 1.79, 1.68], [6.49, 4.16, 1.58], [5.15, 6.51, 1.66], [3.84, 8.86, 1.64], [5.26, 11.12, 1.53], [10.74, 1.87, 1.39], [9.22, 4.05, 1.47], [7.77, 6.46, 1.53], [6.52, 8.82, 1.66], [5.61, 6.45, 21.14], [5.18, 9.52, 21.12], [2.74, 7.61, 21.11], [4.51, 7.86, 21.19], [11.26, 1.14, 21.0], [6.98, 1.46, 20.96], [1.95, 9.21, 21.02], [-1.27, 10.36, 20.98], [5.24, 1.58, 21.0], [2.8, -0.15, 21.0], [4.52, 0.0, 20.96], [4.64, 4.96, 21.06], [0.15, 5.29, 21.01], [2.03, 1.41, 20.97], [-1.24, 2.53, 21.11], [-1.59, 5.54, 21.11], [9.57, 3.73, 21.11], [-2.28, 3.93, 21.22], [-2.25, 8.92, 20.96], [6.96, 9.41, 21.05], [8.92, 5.37, 21.01], [7.89, 1.44, 22.43], [1.34, 10.04, 22.41], [10.64, 0.28, 22.38], [8.87, -0.08, 22.37], [2.16, 6.59, 22.36], [6.79, 6.45, 22.38], [4.59, 10.53, 22.36], [1.22, 5.18, 22.38], [1.6, 2.21, 22.44], [4.23, 4.0, 22.45], [2.43, 3.82, 22.38], [-4.42, 10.78, 22.41], [-0.33, 10.41, 22.4], [4.72, 2.36, 22.41], [-5.6, 9.54, 22.44], [8.48, 6.34, 22.39], [-2.73, 8.15, 22.43], [-4.55, 8.06, 22.38], [9.01, 2.8, 22.5], [-0.15, 2.51, 22.5], [-2.12, 6.49, 22.5], [-4.34, 10.39, 3.74], [1.06, 0.99, 3.79], [-0.28, 3.35, 3.79], [-1.63, 5.7, 3.79], [-2.98, 8.03, 3.8], [-1.63, 10.46, 3.74], [3.86, 0.97, 3.74], [2.41, 3.35, 3.82], [1.06, 5.7, 3.64], [-0.26, 8.04, 3.78], [1.1, 10.44, 3.75], [6.49, 0.97, 3.74], [5.14, 3.35, 3.74], [3.77, 5.71, 3.79], [2.43, 8.08, 3.77], [3.83, 10.45, 3.77], [9.26, 1.03, 3.81], [7.9, 3.37, 3.79], [6.52, 5.69, 3.79], [5.16, 8.06, 3.83], [6.54, 10.42, 3.8], [11.96, 1.03, 3.64], [10.6, 3.36, 3.8], [9.26, 5.69, 3.65], [7.9, 8.03, 3.77], [-3.01, 9.62, 5.95], [2.41, 0.22, 5.96], [1.05, 2.56, 5.98], [-0.27, 4.92, 5.97], [-1.64, 7.27, 5.98], [-0.28, 9.63, 5.95], [5.15, 0.22, 5.99], [3.79, 2.56, 5.96], [2.43, 4.94, 5.95], [1.1, 7.28, 5.99], [2.43, 9.63, 5.98], [7.88, 0.22, 5.95], [6.53, 2.56, 5.96], [5.14, 4.9, 5.98], [3.78, 7.28, 6.01], [5.16, 9.63, 6.03], [10.6, 0.2, 5.99], [9.23, 2.59, 6.03], [7.87, 4.93, 6.0], [6.51, 7.26, 6.02], [-5.72, 9.63, 5.98], [-0.3, 0.2, 6.0], [-1.66, 2.55, 5.97], [-3.01, 4.94, 5.98], [-4.38, 7.26, 5.95], [-1.65, 8.84, 8.13], [-3.04, 11.2, 8.11], [2.4, 1.78, 8.17], [1.06, 4.16, 8.18], [-0.28, 6.49, 8.15], [1.06, 8.83, 8.17], [-0.24, 11.22, 8.16], [5.16, 1.79, 8.15], [3.77, 4.14, 8.17], [2.4, 6.49, 8.35], [3.77, 8.84, 8.2], [2.44, 11.19, 8.16], [7.88, 1.78, 8.18], [6.52, 4.13, 8.18], [5.13, 6.46, 8.19], [6.5, 8.84, 8.22], [5.14, 11.17, 8.33], [10.61, 1.79, 8.23], [9.21, 4.14, 8.29], [7.88, 6.51, 8.27], [-4.38, 8.82, 8.22], [-5.75, 11.21, 8.21], [-0.31, 1.76, 8.23], [-1.64, 4.14, 8.15], [-3.07, 6.52, 8.2], [-0.31, 8.04, 10.34], [-1.62, 10.46, 10.18], [3.82, 0.97, 10.28], [2.42, 3.35, 10.31], [0.95, 5.63, 10.55], [2.31, 7.99, 10.68], [1.08, 10.36, 10.5], [6.65, 0.94, 10.38], [5.17, 3.3, 10.37], [3.8, 5.55, 10.48], [5.07, 7.98, 10.34], [3.76, 10.34, 10.66], [9.26, 0.96, 10.33], [7.88, 3.24, 10.73], [6.52, 5.68, 10.39], [7.83, 8.11, 10.5], [6.54, 10.41, 10.49], [11.87, 0.94, 10.48], [10.66, 3.41, 10.43], [9.18, 5.77, 10.52], [-2.98, 8.17, 10.55], [-4.35, 10.45, 10.35], [1.11, 1.07, 10.46], [-0.27, 3.27, 10.39], [-1.69, 5.81, 10.25], [5.82, 6.32, 12.48], [5.28, 9.52, 12.44], [3.26, 6.91, 12.52], [4.81, 7.83, 12.48], [11.64, 1.1, 12.51], [7.15, 1.92, 12.29], [2.25, 9.64, 12.0], [-0.93, 9.87, 12.28], [5.35, 2.02, 12.38], [-4.34, 11.56, 12.42], [3.96, 0.75, 12.32], [4.29, 5.42, 12.65], [0.2, 5.44, 12.52], [1.46, 1.18, 12.49], [-1.13, 2.59, 12.5], [-1.52, 5.53, 12.5], [9.46, 3.81, 12.51], [-2.34, 3.88, 12.52], [-2.19, 8.73, 12.45], [7.05, 9.3, 12.37], [9.04, 5.45, 12.55], [8.09, 1.51, 13.76], [1.68, 10.21, 13.69], [10.92, 0.23, 13.78], [9.13, 0.07, 13.67], [2.28, 6.75, 13.93], [6.67, 6.33, 13.96], [4.79, 10.36, 13.88], [1.2, 5.33, 13.88], [1.47, 2.29, 13.81], [3.97, 4.2, 13.89], [2.25, 3.89, 13.75], [-4.5, 10.68, 13.89], [-0.08, 10.15, 13.77], [4.88, 2.72, 13.89], [-5.54, 9.29, 13.81], [8.42, 6.26, 13.9], [-2.77, 7.98, 13.86], [-4.52, 7.88, 13.84], [9.08, 2.91, 13.94], [-0.22, 2.67, 13.97], [-2.05, 6.38, 13.93], [5.6, 6.41, 15.34], [5.28, 9.48, 15.3], [2.79, 7.68, 15.29], [4.56, 7.85, 15.26], [11.37, 1.06, 15.28], [7.06, 1.43, 15.2], [2.13, 9.32, 15.19], [-1.18, 10.32, 15.2], [5.3, 1.67, 15.24], [-3.99, 11.6, 15.28], [4.58, 0.02, 15.22], [4.51, 5.03, 15.35], [0.23, 5.39, 15.33], [2.04, 1.44, 15.26], [-1.23, 2.52, 15.35], [-1.53, 5.55, 15.35], [9.58, 3.77, 15.36], [-2.26, 3.94, 15.35], [-2.23, 8.89, 15.27], [7.04, 9.3, 15.27], [8.87, 5.38, 15.35], [8.03, 1.44, 16.68], [1.58, 10.16, 16.65], [10.85, 0.19, 16.7], [9.09, 0.01, 16.67], [2.25, 6.85, 16.74], [6.58, 6.41, 16.78], [4.78, 10.35, 16.73], [1.24, 5.39, 16.74], [1.55, 2.32, 16.7], [4.04, 4.13, 16.75], [2.28, 3.94, 16.72], [-4.53, 10.75, 16.71], [-0.19, 10.32, 16.66], [4.8, 2.51, 16.7], [-5.56, 9.3, 16.72], [8.35, 6.25, 16.76], [-2.75, 8.05, 16.72], [-4.52, 7.87, 16.74], [9.05, 2.89, 16.76], [-0.22, 2.48, 16.77], [-2.02, 6.43, 16.77], [5.58, 6.43, 18.21], [5.25, 9.48, 18.18], [2.77, 7.68, 18.18], [4.53, 7.86, 18.2], [11.34, 1.05, 18.15], [7.03, 1.45, 18.12], [2.04, 9.3, 18.12], [-1.2, 10.35, 18.11], [5.26, 1.63, 18.13], [-4.02, 11.6, 18.14], [4.54, 0.01, 18.12], [4.55, 4.98, 18.19], [0.23, 5.39, 18.17], [2.03, 1.45, 18.14], [-1.22, 2.5, 18.2], [-1.54, 5.56, 18.2], [9.56, 3.75, 18.21], [-2.27, 3.93, 18.23], [-2.24, 8.9, 18.14], [7.02, 9.32, 18.16], [8.82, 5.36, 18.19], [8.02, 1.44, 19.57], [1.53, 10.14, 19.57], [10.82, 0.2, 19.58], [9.06, 0.0, 19.61], [2.26, 6.81, 19.61], [6.57, 6.43, 19.64], [4.74, 10.35, 19.61], [1.21, 5.38, 19.6], [1.53, 2.32, 19.58], [4.05, 4.12, 19.62], [2.27, 3.94, 19.64], [-4.54, 10.74, 19.58], [-0.23, 10.34, 19.56], [4.76, 2.5, 19.57], [-5.6, 9.32, 19.61], [8.33, 6.24, 19.61], [-2.77, 8.04, 19.57], [-4.55, 7.86, 19.64], [9.04, 2.9, 19.64], [-0.24, 2.48, 19.64], [-2.04, 6.42, 19.64], [12.04, 12.01, 12.72]]}, "notes_on_the_results": {"doubts": ["For O as an interstitial, at the interface: the host can rebuild around it into a structure that is 0.23 eV lower in r²SCAN, at the relaxations' settings. That was set aside, so its forms here are only metastable, and a route through rebuilt ones might have a lower top.", "For O as an interstitial, at the interface: its lowest form also has Si of the clean cell over 0.7 Å from any site, as when the guest pushes an atom aside or takes its place, or the other material flexes. The relaxed hops of its routes don't pass that form, so its barriers assume equilibrium between the forms, and leaving it may take more."]}, "run_times": ["search for forms and paths on the learned potential PET-MAD, 16 runs (108 to 294 atoms): 3 to 1,851 s each on 8 vCPUs (AMD EPYC, Intel Xeon).", "search for forms and paths on the learned potential PET-MAD (294 atoms): 18,724 s on 16 vCPUs (Intel Xeon).", "r²SCAN relaxations of forms, paths and saddles in the DFT code, 65 runs (293 to 294 atoms): 443 to 8,770 s each on 16 vCPUs (AMD EPYC, AMD EPYC 9755, Intel Xeon, Intel Xeon 6975P-C, Intel Xeon Platinum 8375C, Intel Xeon Platinum 8488C).", "r²SCAN single point, with a search for lower electronic states, in the DFT code (293 atoms): 2,658 s on 32 vCPUs (Intel Xeon).", "PBEsol stresses of the perfect crystal, for its lattice, in the DFT code (1 atoms): 5 s on 16 vCPUs (AMD EPYC).", "PBEsol single point, with a search for lower electronic states, in the DFT code, 5 runs (108 to 294 atoms): 28 to 57 s each on one H100.", "RPBE stresses of the perfect crystal, for its lattice, in the DFT code (1 atoms): 5 s on 16 vCPUs (AMD EPYC).", "RPBE single point, with a search for lower electronic states, in the DFT code, 5 runs (108 to 294 atoms): 30 to 56 s each on one H100.", "r²SCAN single point, with a search for lower electronic states, in the DFT code, 16 runs (109 to 294 atoms): 42 to 128 s each on one H100.", "r²SCAN single point, with a search for lower electronic states, in the DFT code, 2 runs (108 to 293 atoms): 49 to 99 s each on one H200.", "r²SCAN relaxations of forms, paths and saddles in the DFT code, 5 runs (108 to 109 atoms): 278 to 2,405 s each on 8 vCPUs (AMD EPYC, Intel Xeon).", "r²SCAN single point, with a search for lower electronic states, in the DFT code (108 atoms): 643 s on 16 vCPUs (Intel Xeon 6975P-C).", "PBEsol single point, with a search for lower electronic states, in the DFT code, 2 runs (109 atoms): 147 to 233 s each on 16 vCPUs (AMD EPYC 9755, Intel Xeon).", "RPBE single point, with a search for lower electronic states, in the DFT code, 2 runs (109 atoms): 209 to 275 s each on 16 vCPUs (AMD EPYC 9755, Intel Xeon).", "PBEsol single point, with a search for lower electronic states, in the DFT code (108 atoms): 22 s on one H200.", "RPBE single point, with a search for lower electronic states, in the DFT code (108 atoms): 22 s on one H200."]}